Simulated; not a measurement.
{"formula": "Ba4Au9Al13", "space_group": "P-6m2", "property": "orbital make-up of the electronic states", "method": {"name": "r²SCAN, with Löwdin's projections of the states", "program": "our DFT code", "known_error": "In our tests on 61 crystals, our DFT code and VASP agreed within 0.05 eV on a centre and 1 point on a share nine times in ten, but another choice of orbitals often changes a share by 10 to 60% of itself, and typically moves a centre by 0.1 eV, or by 0.3 for an early metal's d and 0.7 for a metal's p."}, "notes": ["Our DFT code projects the states on free atoms' orbitals, made orthogonal by Löwdin's method, and our own script averages over energy, so counts and shares are approximate.", "A shell's centre is the mean energy of the middle 80% of its filled states, over all its element's atoms, and its marks are the means around their 10% and 90% points. Its count includes its share of the bonds, so a formally empty shell has one too.", "Energies are from the Fermi level, and states are counted down to −12 eV, or −17 for Ba 5p and Al 3p. A shell may have gaps between its marks, so its centre is a mean and needn't be a level. Weight in a distant band can pull a mark far out, and the centre too.", "Densities of states are of both spins, and are converged to about 5%, except beside narrow peaks and in dips. Those at the Fermi level are averaged over about 0.1 eV, so beside a steep edge they take in its tail.", "The rest of the states lies in shells that aren't named, such as most elements' outer s, or in no orbital, as between the atoms. Most metals' empty p shells aren't projected on, so their neighbours' counts and shares take in part of that weight.", "The empty d shell of Ba is projected on for the shares, and not for the counts.", "The d shell of Ba is wide enough to take in part of the neighbours' states, so its weight at the Fermi level can be too high.", "These states are calculated without spin–orbit coupling, which would split Au 5d and Ba 5p."], "values": {"filled_shells": {"Ba 5p": {"electrons_per_atom": 5.9, "centre_eV": -13.26, "lower_mark_eV": -13.4, "upper_mark_eV": -11.7}, "Au 5d": {"electrons_per_atom": 9.6, "centre_eV": -5.48, "lower_mark_eV": -6.5, "upper_mark_eV": -4.2}, "Al 3p": {"electrons_per_atom": 2.4, "centre_eV": -3.33, "lower_mark_eV": -8.0, "upper_mark_eV": -0.4}}, "states_at_the_fermi_level_per_eV_per_atom": 0.39, "mean_states_per_eV_per_atom_in_ranges_from_the_fermi_level": {"−1.5 to 0 eV": 0.43, "−0.3 to 0 eV": 0.44, "0 to 0.3 eV": 0.34, "0 to 1.5 eV": 0.31}, "shares_at_the_fermi_level_percent": {"Al 3p": 52, "Ba 5d": 21, "Au 5d": 8, "the rest": 19}, "states_at_the_fermi_level_per_eV_per_atom_of_its_element": {"Ba 5d": 0.54, "Au 5d": 0.087, "Al 3p": 0.41}}, "structure": {"cell": {"a": 11.964, "c": 4.393}, "sites": [["Ba", "1a", 0, 0, 0], ["Ba", "3k", 0.463, 0.537, 0.5], ["Au", "3j", 0.2042, 0.7958, 0], ["Au", "3j", 0.5839, 0.4161, 0], ["Au", "3k", 0.8701, 0.1299, 0.5], ["Al", "1c", "1/3", "2/3", 0], ["Al", "3k", 0.1332, 0.8668, 0.5], ["Al", "3k", 0.7459, 0.2541, 0.5], ["Al", "6l", 0.3236, 0.0468, 0]], "relaxed_in": "r²SCAN", "starting_structure": "a guess, made by putting other elements into a known structure and scaling its cell"}, "ground_state": {"method": "r²SCAN", "program": "our DFT code", "energy_above_hull_meV_per_atom": 19, "magnetic_order": "none"}, "notes_on_the_results": {"notes": ["Within 1.5 eV of the Fermi level the density of states, per eV and atom and averaged over about 0.1 eV, is highest (0.48) at −1.00 eV. Within 1.5 eV of the Fermi level it is lowest (0.26) at the upper end of that range."]}, "run_times": {"this_property": ["Our DFT code, r²SCAN single point with density of states, 2 runs (26 atoms, 128 k-points, 735-point k-mesh for the density of states): 1.7 to 2.4 min each on 16 vCPUs (Intel Xeon).", "Of these, the runs added for the analysis of the shells (methods run: r²SCAN) used 38 vCPU-minutes.", "Of these, the runs added for the analysis of the Fermi level (methods run: r²SCAN) used 27 vCPU-minutes.", "A calculation may also rest on runs that weren't added for it."]}}